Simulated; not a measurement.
{"material": "Pm-3m MgAg(111) on R-3c Al₂O₃(0001)", "family": "metals on semiconductors and insulators", "design": {"substrate": "Al2O3", "film": "MgAg", "fit": 1}, "method": "One abrupt interface between two stoichiometric slabs in vacuum, at 0 K, with the film strained to the substrate. Indices are on the axes of each space group's standard setting. Each crystal was relaxed beforehand in r²SCAN+rVV10 in VASP. The learned potential PET-MAD ranked its faces and endings, and with D3 chose the arrangement, and but for magnetic metals and some other magnets set the film's thinning and inner displacements and each slab's far face, which DFT holds as they are. r²SCAN+rVV10 in our DFT code (PAW, 480 eV, dipole correction) relaxed up to 6 Å on each side of the interface, and the same atoms of each slab alone, for up to three pairs of endings. The values are those of the pair with the highest work of separation less the cost of its two cuts, which is the potential's less what the bare slabs gain in DFT. Band edges are those of the unstrained bulk crystals in HSE06, plus any spin–orbit shift from r²SCAN in VASP, lined up by the atoms' potentials in each slab's middle, and followed to the interface along any field there.", "check_against_measurements": {"summary": "The barriers were compared with published measurements on 249 pairs, whatever face was measured and with a pair's two barriers related by its measured gap, and were 0.45 eV off for electrons and 0.53 for holes (root mean square), with the largest misses on wide gaps. Their differences between two substrates under one metal beat predicting none, though for electrons only narrowly without the gaps of over 5 eV, but those between two metals on one substrate didn't: they were 0.44 eV off against 0.38, though 70% of those measured at 0.2 eV or more had the right sign. The works were compared with those of 62 pairs, mostly from liquid drops on ceramics or glass and then raised by 28% (the median by which the solid metals' calculated surface energies exceed their liquids' measured surface tensions), and were 0.76 J/m² too high on average, most of all on nitrides, SiC and diamond, and their differences were worse than predicting none (1.04 against 0.54 J/m²). The dipole is unchecked. Where two metals' barriers were calculated to differ by 0.65 eV or more, the measured difference was typically a third of that, so a ranking of metals is the calculation's, and may not hold in real contacts. The 25 electron barriers that were calculated at 0.6 eV or less, with 1.5 eV or more for holes, were 0.5 eV too low on average. About a fifth of the library was added after this comparison: most of its magnets, ordered alloys and semimetals, every crystal of over 24 atoms, and those with Pr, Nd or a noble gas. Eleven electron barriers with those metals, seven of them Cr's, were then 0.77 eV off, or 0.43 without Cr on BN, which was 2.2 eV too low. Three more were stopped unfinished.", "properties": {"electron barrier": {"bar": "missed, with an error in a change of substrate of 0.63 eV, against a bar of 0.40 and 1.31 for predicting no change", "least_change_taken_as_resolved": "0.65 eV"}, "hole barrier": {"bar": "missed, with an error in a change of substrate of 0.80 eV, against a bar of 0.40 and 1.71 for predicting no change", "least_change_taken_as_resolved": "0.8 eV"}}, "failed": {"a barrier's change between two metals on one substrate": "an error of 0.44 eV, against a bar of 0.40 and 0.38 for predicting no change", "work of separation": "an error in a change of 1.04 J/m², against a bar of 0.45 and 0.54 for predicting no change"}}, "known_limit": "Against measurements of liquid metals on crystals with a gap, this method's works of separation did worse than predicting no change. They are those of ideal, clean faces, and can be many times the measured ones, above all on diamond, SiC and nitrides. Our DFT code often warns that a k-mesh, which is shifted off Γ, lacks the crystal's symmetry. For 107 bulk crystals with that warning, the HSE06 gaps were within 0.1 eV of VASP's. Its effect on the slabs is untested.", "warnings": ["Nothing tests how far the two crystals would react in time, or whether this interface could be grown. Other faces, endings or oxygen contents can give very different values."], "substrate": {"formula": "Al2O3", "space_group": "R-3c", "lattice_lengths_A": [4.749, 4.749, 12.952], "face": "(0001)", "cells_in_the_ending": 1, "outer_planes_before_relaxing": "Al, O₃ at 0.8 Å, Al at 1.7 Å, Al at 2.2 Å", "on_the_relaxed_bare_face": "each element's outermost atom lies at a depth of 0.0 Å for Al and 0.2 Å for O", "hse06_gap_eV": 8.2, "r2scan_rvv10_gap_without_spin_orbit_coupling_eV": 7.18, "spin_orbit_coupling_included": false, "bare_ionisation_energy_eV": 7.6, "bare_electron_affinity_eV": -0.6}, "film": {"formula": "MgAg", "space_group": "Pm-3m", "lattice_lengths_A": [3.286, 3.286, 3.286], "face": "(111)", "cells_in_the_ending": 1, "outer_planes_before_relaxing": "Mg, Ag at 0.9 Å, Mg at 1.9 Å, Ag at 2.8 Å", "on_the_relaxed_bare_face": "each element's outermost atom lies at a depth of 0.0 Å for Mg and 0.9 Å for Ag", "note": "The lattice lengths are the unstrained crystal's, and the bare levels the strained film's.", "bare_work_function_eV": 3.5}, "fit": "1 cell of MgAg(111) on 1 of Al₂O₃(0001), with [1-10] along [1-210], in 19.5 Å² and 54 atoms; the film is strained by +2.2% and +2.2% in the plane and −0.7% along its normal", "values": {"electron_barrier_eV": 3.74, "hole_barrier_eV": 4.46, "work_of_separation_J_per_m2": 2.38, "shortest_distance_across_A": 2.18, "interface_dipole_eV": 0.37}, "standard_errors": {"work_of_separation_J_per_m2": 0.02, "electron_barrier_eV": 0.04, "hole_barrier_eV": 0.04, "interface_dipole_eV": 0.26, "shortest_distance_across_A": 0.02}, "definitions": {"electron_barrier_eV": "The substrate's conduction edge less the Fermi level.", "hole_barrier_eV": "The Fermi level less the substrate's valence edge.", "work_of_separation_J_per_m2": "The energy to part the interface into two relaxed slabs, with the film still strained.", "shortest_distance_across_A": "The shortest distance between an atom of the substrate and one of the film.", "interface_dipole_eV": "How far joining raises the film's levels against the substrate's, from where a common vacuum level puts them.", "standard_errors": "Rough allowances for tied endings, a field in a slab, charge in r²SCAN's bands or a semimetal's gap on the k-mesh. They aren't statistical, and leave out the method's own error."}, "search": ["the learned potential PET-MAD, with D3's dispersion, relaxed 32 placings of 2 pairs of endings, and has a work of separation of 2.51 J/m² for this one", "Al₂O₃ ends, before relaxing and in one cell of its face, in Al, O₃ at 0.8 Å, Al at 1.7 Å, Al at 2.2 Å", "MgAg ends, before relaxing and in one cell of its face, in Mg, Ag at 0.9 Å, Mg at 1.9 Å, Ag at 2.8 Å"], "other_endings": ["in the same DFT with MgAg ending in Ag, Mg at 0.9 Å, Ag at 1.9 Å, Mg at 2.8 Å, which ranks 0.05 J/m² behind: electron barrier 3.65 eV, hole barrier 4.54 eV, dipole +0.89 eV and work of separation 2.34 J/m², with a bare work function of 3.94 eV for MgAg and Mg–O nearest across (its joined cell's furthest atom, of Ag, moved 3.20 Å; less sure, for a rearranged joined cell)", "another pair of endings ties with the first, in this ranking or in the potential's alone, so its values could have come first"], "bonding": "shortest distance across 2.18 Å (Mg–O, the film's atom first); contacts within 1.17 times their covalent radii and 0.7 Å of both atoms' shortest: Mg–O 15.4 per nm² at 2.18–2.19 Å, Ag–Al 5.1 per nm² at 2.50 Å, Mg–Al 5.1 per nm² at 2.87 Å", "structure": {"cell_A": [[4.749, 0.0, 0.0], [-2.375, 4.113, 0.0], [0.0, 0.0, 43.2]], "symbols": "Al O O O Al Al O O O Al Al O O O Al Al O O O Al Al O O O Al Al O O O Al Al O O O Al Al O O O Al Ag Mg Ag Mg Ag Mg Ag Mg Ag Mg Ag Mg Ag Mg", "substrate_atoms": 40, "positions_from_the_learned_potential_A": [[0.0, 2.74, 7.06], [0.8, 1.27, 7.26], [3.25, 0.06, 7.25], [3.07, 2.78, 7.25], [2.37, 1.37, 8.14], [2.37, 4.11, 8.4], [1.64, 0.09, 9.4], [3.85, 1.37, 9.4], [1.63, 2.65, 9.4], [0.0, 2.74, 10.28], [2.37, 1.37, 10.73], [0.73, 4.0, 11.58], [-1.45, 2.74, 11.58], [0.73, 1.48, 11.58], [2.37, 4.11, 12.42], [0.0, 2.74, 12.9], [1.65, 2.85, 13.74], [-0.92, 4.11, 13.74], [4.02, 1.26, 13.74], [2.37, 1.37, 14.58], [0.0, 0.0, 15.06], [3.1, 2.63, 15.9], [0.92, 1.37, 15.9], [3.1, 0.11, 15.9], [-0.0, 2.74, 16.73], [2.37, 1.37, 17.22], [-0.73, 1.48, 18.06], [1.45, 2.74, 18.06], [-0.73, 4.0, 18.06], [4.75, 0.0, 18.89], [-0.0, 2.74, 19.36], [0.73, 1.27, 20.22], [3.28, 0.0, 20.22], [3.11, 2.84, 20.22], [2.38, 1.37, 21.12], [0.0, 0.0, 21.51], [1.6, 0.12, 22.38], [3.85, 1.33, 22.38], [1.68, 2.67, 22.38], [0.0, 2.74, 22.93], [0.02, 2.72, 36.14], [2.39, 1.35, 35.47], [-2.36, 4.09, 34.77], [0.01, 2.72, 33.54], [2.38, 1.34, 32.65], [2.39, 4.09, 31.81], [0.01, 2.71, 30.81], [2.39, 1.34, 29.87], [2.39, 4.08, 28.98], [0.01, 2.72, 28.1], [2.38, 1.36, 26.9], [-2.37, 4.1, 26.07], [0.01, 2.73, 25.43], [2.38, 1.37, 23.98]], "relaxed_positions_A": [[0.0, 2.74, 7.06], [0.8, 1.27, 7.26], [3.25, 0.06, 7.25], [3.07, 2.78, 7.25], [2.37, 1.37, 8.14], [2.37, 4.11, 8.4], [1.64, 0.09, 9.4], [3.85, 1.37, 9.4], [1.63, 2.65, 9.4], [0.0, 2.74, 10.28], [2.37, 1.37, 10.73], [0.73, 4.0, 11.58], [-1.45, 2.74, 11.58], [0.73, 1.48, 11.58], [2.37, 4.11, 12.42], [0.0, 2.74, 12.9], [1.65, 2.85, 13.74], [-0.92, 4.11, 13.74], [4.02, 1.26, 13.74], [2.37, 1.37, 14.58], [0.0, 0.0, 15.06], [3.1, 2.63, 15.9], [0.92, 1.37, 15.9], [3.1, 0.11, 15.9], [0.0, 2.74, 16.73], [2.37, 1.37, 17.22], [-0.73, 1.48, 18.06], [1.45, 2.74, 18.06], [-0.73, 4.0, 18.06], [4.75, 0.0, 18.89], [-0.0, 2.74, 19.38], [0.73, 1.27, 20.22], [3.29, 0.0, 20.22], [3.1, 2.84, 20.22], [2.37, 1.37, 21.13], [-0.0, -0.0, 21.51], [1.61, 0.12, 22.38], [3.85, 1.33, 22.38], [1.67, 2.67, 22.39], [-0.0, 2.74, 22.98], [0.05, 2.71, 36.23], [2.42, 1.34, 35.57], [-2.33, 4.09, 34.86], [0.04, 2.71, 33.63], [2.41, 1.34, 32.75], [2.42, 4.08, 31.9], [0.04, 2.71, 30.91], [2.42, 1.34, 29.97], [2.41, 4.08, 29.02], [0.02, 2.72, 28.17], [2.38, 1.36, 27.01], [-2.38, 4.1, 26.15], [-0.02, 2.75, 25.48], [2.38, 1.37, 23.99]], "largest_force_eV_per_A": 0.059}, "run_times": ["structure search with the learned potential PET-MAD and D3 (54 atoms): 299 s on 16 vCPUs (AMD EPYC).", "r²SCAN+rVV10 potentials and edges of a bulk crystal in our DFT code (10 atoms): 8 s on 16 vCPUs (AMD EPYC).", "HSE06 band edges of a bulk crystal in our DFT code (10 atoms): 20 s on 16 vCPUs (Intel Xeon).", "r²SCAN+rVV10 relaxation of a slab in our DFT code, 6 runs (14 to 54 atoms): 20 to 274 s each on 16 vCPUs (AMD EPYC).", "r²SCAN+rVV10 single point of a slab in our DFT code, 5 runs (14 to 54 atoms): 12 to 259 s each on 16 vCPUs (AMD EPYC, Intel Xeon)."]}